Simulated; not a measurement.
{"formula": "LaAg2O4", "space_group": "I4_1/a", "property": "band gap", "method": {"name": "HSE06, without phonons or spin–orbit coupling", "program": "dft", "known_error": "We have no test on such magnets, and in our tests on 44 magnetic insulators of 3d metals HSE06 missed the measured gap by 0.7 eV on average."}, "notes": ["HSE06's band edges were sought on its k-mesh, at points where the ground state's bands lie at or near their edges, and where its own levels pointed to a narrower gap. So a place that symmetry doesn't fix is usually taken from those bands, and is only rough.", "Coordinates of k are in the reciprocal axes of the conventional cell.", "The remaining notes are on the crystal's structure and ground state.", "r²SCAN can choose the wrong magnetic order, or give one to a crystal that really has none."], "caution": "The crystal's structure or ground state is in some doubt; see the notes after the results.", "structure": {"origin_choice": 2, "cell": {"a": 6.103, "c": 10.373}, "sites": [["La", "4a", 0, 0.25, 0.125], ["Ag", "8d", 0, 0, 0.5], ["O", "16f", 0.1484, 0.0495, 0.3217]], "relaxed_in": "r²SCAN", "starting_structure": "a guess, made by putting other elements into a known structure and scaling its cell"}, "values": {"band_gap_eV": 1.61, "gap_type": "indirect", "valence_top_at": "near k = (0.1, 0.33, 0.58)", "conduction_bottom_at": "zone-boundary point k = (0, 0, 1)", "least_direct_gap_eV": 1.7, "least_direct_gap_at": "near k = (0.01, 0.31, 0.65)", "sizes_of_the_largest_moments_within_atomic_spheres_μB": {"Ag": 0.46, "O": 0.13}}, "ground_state": {"method": "r²SCAN", "program": "dft", "energy_above_hull_meV_per_atom": 0, "band_gap_eV": 0.52, "magnetic_order": "antiferromagnetic"}, "notes_on_the_results": {"notes": ["The remaining notes are on the crystal's structure and ground state.", "In its magnetic order, a distortion strains the crystal by up to 2.1% and shifts atoms by up to 0.07 Å, which is averaged out in the structure that is given."]}, "run_times": {"this_property": ["HSE06 single point with band energies (14 atoms, 45 k-points, bands at 10 k-points, spin-polarised): 1.9 min on 16 vCPUs (Intel Xeon)."]}}